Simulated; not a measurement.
{"material": "Ia-3 Sc₂O₃(100) on Immm Rb₂PtS₂(001)", "family": "junctions of semiconductors and insulators", "design": {"substrate": "Rb2PtS2", "film": "Sc2O3", "fit": 1}, "method": "One abrupt interface between two stoichiometric slabs in vacuum, at 0 K, with the film strained to the substrate. Indices are on the axes of each space group's standard setting. Each crystal was relaxed beforehand in r²SCAN+rVV10 in VASP. The learned potential PET-MAD ranked its faces and endings, and with D3 chose the arrangement, and but for magnetic metals and some other magnets set the film's thinning and inner displacements and each slab's far face, which DFT holds as they are. r²SCAN+rVV10 in our DFT code (PAW, 480 eV, dipole correction) relaxed up to 6 Å on each side of the interface, and the same atoms of each slab alone, for up to three pairs of endings. The values are those of the pair with the highest work of separation less the cost of its two cuts, which is the potential's less what the bare slabs gain in DFT. Band edges are those of the unstrained bulk crystals in HSE06, plus any spin–orbit shift from r²SCAN in VASP, lined up by the atoms' potentials in each slab's middle, and followed to the interface along any field there.", "check_against_measurements": {"summary": "The valence offsets were compared with published measurements on 103 pairs, whatever face was measured, and the conduction offsets on 40, many of them derived from measured gaps. They were 0.91 and 0.93 eV off (root mean square). Half of the valence offsets were within 0.38 eV, but 19 missed by over 1 eV, and the worst by 3.9 eV. Sorted afterwards, those with a face that is said to be made neutral by a partly filled plane, or with a warning of a field, did no better than predicting no change, and those with a gap of over 6 eV were about 1.2 eV off. The work and the dipole are unchecked. About a fifth of the library was added after this comparison: most of its magnets, ordered alloys and semimetals, every crystal of over 24 atoms, and those with Pr, Nd or a noble gas.", "properties": {"valence offset": {"bar": "missed, with a mean error in a change of 0.92 eV, against a bar of 0.35 and 1.76 for predicting no change", "least_change_taken_as_resolved": "0.95 eV"}, "conduction offset": {"bar": "missed, with a mean error in a change of 0.70 eV, against a bar of 0.35 and 1.42 for predicting no change", "least_change_taken_as_resolved": "0.95 eV"}}}, "known_limit": "Our DFT code often warns that a k-mesh, which is shifted off Γ, lacks the crystal's symmetry. For 107 bulk crystals with that warning, the HSE06 gaps were within 0.1 eV of VASP's. Its effect on the slabs is untested.", "warnings": ["Only those faces of Sc₂O₃ that have small cells were tried, so it may have one of lower energy.", "Nothing tests how far the two crystals would react in time, or whether this interface could be grown. Other faces, endings or oxygen contents can give very different values."], "caution": "Some of these results are doubtful; see the notes after them.", "substrate": {"formula": "Rb2PtS2", "space_group": "Immm", "lattice_lengths_A": [3.641, 7.262, 9.792], "face": "(001)", "cells_in_the_ending": 1, "outer_planes_before_relaxing": "Rb, PtS₂ at 1.9 Å", "on_the_relaxed_bare_face": "each element's outermost atom lies at a depth of 0.0 Å for Rb, 1.6 Å for Pt and 1.6 Å for S", "hse06_gap_eV": 2.41, "r2scan_rvv10_gap_without_spin_orbit_coupling_eV": 1.5, "spin_orbit_coupling_included": true, "bare_ionisation_energy_eV": 2.36, "bare_electron_affinity_eV": -0.05}, "film": {"formula": "Sc2O3", "space_group": "Ia-3", "lattice_lengths_A": [9.841, 9.841, 9.841], "face": "(100)", "cells_in_the_ending": 1, "outer_planes_before_relaxing": "O₂, Sc₂ at 1.2 Å, Sc₂ at 1.5 Å, O₆ at 2.3 Å (the cut goes through a plane of O₈, and leaves it partly filled, with O₂)", "on_the_relaxed_bare_face": "each element's outermost atom lies at a depth of 0.0 Å for O and 1.0 Å for Sc", "note": "The lattice lengths are the unstrained crystal's, and the bare levels the strained film's.", "hse06_gap_eV": 5.69, "r2scan_rvv10_gap_without_spin_orbit_coupling_eV": 4.42, "spin_orbit_coupling_included": false, "bare_ionisation_energy_eV": 7.98, "bare_electron_affinity_eV": 2.29}, "fit": "1 cell of Sc₂O₃(100) on 4 of Rb₂PtS₂(001), with [010] along [210], in 105.8 Å² and 260 atoms; the film is strained by +4.7% and +4.4% in the plane and −4.1% along its normal", "values": {"valence_offset_eV": -1.16, "conduction_offset_eV": 2.11, "work_of_separation_J_per_m2": 1.31, "shortest_distance_across_A": 2.6, "interface_dipole_eV": 4.46, "alignment": "straddling (type I), with the lower conduction edge in Rb₂PtS₂ and the higher valence edge in Rb₂PtS₂"}, "standard_errors": {}, "definitions": {"valence_offset_eV": "The film's valence edge less the substrate's.", "conduction_offset_eV": "The film's conduction edge less the substrate's.", "work_of_separation_J_per_m2": "The energy to part the interface into two relaxed slabs, with the film still strained.", "shortest_distance_across_A": "The shortest distance between an atom of the substrate and one of the film.", "interface_dipole_eV": "How far joining raises the film's levels against the substrate's, from where a common vacuum level puts them."}, "search": ["the learned potential PET-MAD, with D3's dispersion, relaxed 32 placings of 2 pairs of endings, and has a work of separation of 1.46 J/m² for this one", "Rb₂PtS₂ ends, before relaxing and in one cell of its face, in Rb, PtS₂ at 1.9 Å", "Sc₂O₃ ends, before relaxing and in one cell of its face, in O₂, Sc₂ at 1.2 Å, Sc₂ at 1.5 Å, O₆ at 2.3 Å (the cut goes through a plane of O₈, and leaves it partly filled, with O₂)"], "other_endings": ["in the same DFT with Sc₂O₃ ending in O, Sc₂ at 1.2 Å, Sc₂ at 1.5 Å, O₇ at 2.3 Å (the cut goes through a plane of O₈, and leaves it partly filled, with O), which ranks 0.13 J/m² behind: valence offset −1.97 eV, conduction offset +1.30 eV, dipole +2.37 eV and work of separation 1.29 J/m², with a bare ionisation energy of 6.70 eV for Sc₂O₃ and O–Rb nearest across (its joined cell's furthest atom, of O, moved 3.38 Å; less sure, for a rearranged joined cell)"], "bonding": "shortest distance across 2.60 Å (O–Rb, the film's atom first); contacts within 1.17 times their covalent radii and 0.7 Å of both atoms' shortest: O–Rb 13.2 per nm² at 2.60–3.24 Å, Sc–S 4.7 per nm² at 2.78–2.95 Å, Sc–Pt 7.6 per nm² at 2.98–3.46 Å, Sc–Rb 4.7 per nm² at 3.29–3.56 Å", "structure": {"cell_A": [[7.283, 7.262, 0.0], [-7.283, 7.262, 0.0], [0.0, 0.0, 57.6]], "symbols": "Rb Pt S S Rb Rb Pt S S Rb Rb Pt S S Rb Rb Pt S S Rb Rb Pt S S Rb Rb Pt S S Rb Rb Pt S S Rb Rb Pt S S Rb Rb Pt S S Rb Rb Pt S S Rb Rb Pt S S Rb Rb Pt S S Rb Rb Pt S S Rb Rb Pt S S Rb Rb Pt S S Rb Rb Pt S S Rb Rb Pt S S Rb Rb Pt S S Rb Rb Pt S S Rb Rb Pt S S Rb O O Sc Sc Sc Sc O O O O O O O O O O Sc Sc Sc Sc Sc Sc Sc Sc O O O O O O O O O O O O Sc Sc Sc Sc Sc Sc Sc Sc O O O O O O O O O O O O Sc Sc Sc Sc Sc Sc Sc Sc O O O O O O O O O O O O Sc Sc Sc Sc Sc Sc Sc Sc O O O O O O O O O O O O Sc Sc Sc Sc Sc Sc Sc Sc O O O O O O O O O O O O Sc Sc Sc Sc Sc Sc Sc Sc O O O O O O O O O O O O Sc Sc Sc Sc Sc Sc Sc Sc O O O O O O O O O O Sc Sc Sc Sc O O", "substrate_atoms": 100, "positions_from_the_learned_potential_A": [[-1.82, 10.9, 7.11], [-1.83, 7.26, 8.77], [-3.65, 8.78, 8.77], [3.63, 5.74, 8.77], [-1.83, 10.89, 10.73], [-3.64, 7.26, 11.8], [-3.64, 10.89, 13.7], [-1.82, 12.42, 13.7], [-1.82, 9.37, 13.7], [-3.64, 7.26, 15.58], [-1.82, 10.89, 16.72], [-1.82, 7.26, 18.6], [-3.64, 8.79, 18.6], [3.64, 5.74, 18.6], [-1.82, 10.89, 20.48], [-3.64, 7.26, 21.62], [-3.64, 10.89, 23.5], [-1.82, 12.42, 23.5], [-1.82, 9.37, 23.5], [-3.64, 7.25, 25.29], [-1.79, 10.98, 26.57], [-1.83, 7.25, 28.27], [-3.61, 8.8, 28.15], [3.69, 5.79, 28.59], [-1.84, 10.69, 30.42], [1.82, 3.63, 7.11], [-5.47, 7.26, 8.77], [-0.0, 1.52, 8.77], [-0.01, 5.74, 8.77], [1.81, 3.63, 10.73], [-7.28, 7.26, 11.8], [0.0, 3.63, 13.7], [1.82, 5.16, 13.7], [1.82, 2.1, 13.7], [0.0, 0.0, 15.58], [1.82, 3.63, 16.72], [-5.46, 7.26, 18.6], [0.0, 1.53, 18.6], [-0.0, 5.74, 18.6], [1.82, 3.63, 20.48], [0.0, 0.0, 21.62], [0.0, 3.63, 23.5], [1.82, 5.16, 23.5], [1.82, 2.1, 23.5], [0.0, 14.51, 25.33], [1.85, 3.68, 26.49], [-5.45, 7.32, 28.39], [0.01, 1.56, 28.18], [0.01, 5.71, 28.37], [2.01, 3.53, 30.1], [1.82, 10.9, 7.11], [1.81, 7.26, 8.77], [-0.0, 8.78, 8.77], [-0.01, 13.0, 8.77], [1.81, 10.89, 10.73], [0.0, 7.26, 11.8], [0.0, 10.89, 13.7], [1.82, 12.42, 13.7], [1.82, 9.37, 13.7], [0.0, 7.26, 15.58], [1.82, 10.89, 16.72], [1.82, 7.26, 18.6], [0.0, 8.79, 18.6], [0.0, 13.0, 18.6], [1.82, 10.89, 20.48], [0.0, 7.26, 21.62], [0.0, 10.89, 23.5], [1.82, 12.42, 23.5], [1.82, 9.37, 23.5], [0.0, 7.26, 25.32], [1.82, 10.94, 26.56], [1.84, 7.26, 28.39], [-0.0, 8.76, 28.31], [0.02, 13.07, 28.54], [1.74, 10.61, 30.36], [-1.82, 3.63, 7.11], [5.46, 7.26, 8.77], [3.64, 8.78, 8.77], [-3.65, 5.74, 8.77], [-1.83, 3.63, 10.73], [3.64, 7.26, 11.8], [3.64, 10.89, 13.7], [-1.82, 5.16, 13.7], [-1.82, 2.1, 13.7], [3.64, 7.26, 15.58], [-1.82, 3.63, 16.72], [5.46, 7.26, 18.6], [3.64, 8.79, 18.6], [-3.64, 5.74, 18.6], [-1.82, 3.63, 20.48], [3.64, 7.26, 21.62], [3.64, 10.89, 23.5], [-1.82, 5.16, 23.5], [-1.82, 2.1, 23.5], [3.66, 7.28, 25.38], [-1.85, 3.66, 26.54], [5.48, 7.32, 28.41], [3.64, 8.8, 28.4], [-3.66, 5.77, 28.49], [-1.72, 3.44, 30.37], [1.57, 3.37, 50.49], [-1.89, 3.43, 50.49], [3.92, 10.49, 49.34], [3.04, 3.57, 49.34], [-0.16, 10.66, 48.98], [-0.16, 3.4, 49.51], [-2.23, 10.26, 48.82], [-0.23, 1.47, 48.52], [-0.09, 5.33, 48.52], [1.91, 11.06, 48.82], [3.38, 5.33, 48.49], [3.58, 8.72, 48.49], [-2.06, 3.48, 47.82], [-0.35, 12.25, 47.91], [1.74, 3.31, 47.82], [0.03, 9.07, 47.91], [1.6, 5.3, 47.36], [5.36, 8.75, 47.37], [1.58, 12.35, 47.17], [-1.9, 8.97, 47.17], [2.01, 9.01, 47.24], [1.2, 1.53, 47.15], [4.95, 5.05, 47.24], [-1.52, 5.26, 47.15], [5.36, 6.88, 46.41], [-3.72, 5.22, 46.47], [1.6, 7.17, 46.41], [-3.88, 8.84, 46.47], [1.39, 10.76, 46.01], [-1.71, 10.56, 46.01], [0.02, 4.91, 45.92], [-0.35, 1.88, 45.92], [-1.72, 7.13, 46.1], [3.53, 9.03, 45.79], [3.42, 5.02, 45.79], [-5.89, 6.93, 46.1], [-3.8, 7.03, 45.36], [3.48, 7.03, 45.21], [6.82, 7.27, 44.91], [-3.57, 10.41, 44.9], [0.15, 6.78, 44.91], [3.25, 10.91, 44.9], [-0.16, 3.4, 44.49], [-0.16, 10.66, 44.54], [-2.21, 3.29, 43.94], [-0.26, 8.61, 43.94], [-0.06, 12.71, 43.94], [1.89, 3.5, 43.94], [1.97, 6.93, 43.79], [4.99, 7.13, 43.79], [-3.91, 5.52, 43.79], [-3.69, 8.54, 43.79], [-2.03, 10.78, 43.38], [-0.28, 5.26, 43.38], [1.71, 10.54, 43.38], [-0.04, 1.53, 43.38], [1.66, 12.48, 42.55], [-1.98, 8.84, 42.55], [1.66, 5.21, 42.55], [5.3, 8.85, 42.55], [-5.37, 9.09, 42.55], [1.41, 8.6, 42.55], [-2.23, 4.97, 42.55], [-1.73, 12.72, 42.55], [-1.93, 6.91, 41.71], [3.61, 5.16, 41.71], [-5.67, 7.15, 41.71], [3.36, 8.9, 41.71], [1.35, 3.49, 41.31], [-1.67, 3.3, 41.31], [-0.05, 12.17, 41.31], [-0.27, 9.15, 41.31], [5.53, 7.13, 41.15], [-3.7, 9.08, 41.16], [-3.9, 4.98, 41.16], [1.43, 6.92, 41.15], [3.48, 7.03, 40.54], [-3.8, 7.03, 40.53], [-0.42, 7.29, 40.19], [3.74, 10.4, 40.19], [0.1, 14.03, 40.19], [3.22, 3.66, 40.19], [-0.16, 10.66, 39.84], [-0.16, 3.4, 39.84], [-2.21, 10.55, 39.22], [-0.26, 1.35, 39.22], [-0.06, 5.45, 39.22], [1.89, 10.77, 39.22], [-5.32, 6.93, 39.07], [-2.29, 7.13, 39.07], [3.37, 5.52, 39.07], [3.59, 8.54, 39.07], [-2.03, 3.52, 38.66], [-0.28, 12.53, 38.66], [1.71, 3.27, 38.66], [-0.04, 8.79, 38.66], [1.66, 5.21, 37.83], [5.3, 8.84, 37.83], [1.66, 12.47, 37.83], [-1.98, 8.85, 37.83], [1.91, 9.09, 37.83], [-5.87, 8.6, 37.83], [-2.23, 12.23, 37.83], [-1.73, 5.46, 37.83], [5.35, 6.91, 36.99], [-3.68, 5.16, 36.99], [1.61, 7.15, 36.99], [-3.93, 8.9, 36.99], [1.35, 10.76, 36.59], [-1.67, 10.56, 36.59], [-0.05, 4.91, 36.59], [-0.27, 1.89, 36.59], [-1.75, 7.13, 36.44], [3.58, 9.08, 36.44], [3.38, 4.98, 36.44], [-5.85, 6.92, 36.43], [-3.68, 7.02, 35.68], [3.41, 7.02, 35.89], [6.91, 7.23, 35.55], [-3.56, 10.36, 35.44], [-0.17, 6.7, 35.27], [3.16, 10.92, 35.47], [-0.12, 3.34, 35.02], [-0.18, 10.64, 35.16], [-2.21, 3.28, 34.26], [-0.14, 8.68, 34.6], [-0.08, 12.66, 34.54], [1.9, 3.47, 34.23], [1.93, 6.9, 34.35], [4.94, 7.05, 34.39], [-4.11, 5.43, 34.44], [-3.85, 8.62, 34.39], [-2.02, 10.72, 33.92], [-0.17, 5.05, 33.78], [1.7, 10.49, 33.89], [-0.06, 1.38, 34.04], [1.62, 12.43, 33.09], [-2.02, 8.69, 33.23], [1.82, 5.29, 33.22], [5.18, 8.65, 33.28], [-5.43, 8.87, 32.98], [1.4, 8.6, 33.19], [-2.32, 5.17, 33.23], [-1.67, 12.68, 33.13], [-1.98, 6.88, 34.05], [3.69, 5.28, 32.23], [-5.48, 7.0, 32.14], [3.31, 8.64, 32.28], [-0.11, 12.45, 31.86], [-0.22, 8.8, 31.88], [5.51, 7.3, 31.73], [-3.46, 8.69, 31.74], [-3.92, 4.94, 31.86], [1.47, 6.56, 31.58], [3.52, 6.97, 31.15], [-3.68, 6.79, 31.02], [-0.19, 7.21, 30.71], [-7.18, 7.22, 31.01], [0.51, 1.89, 31.47], [-1.74, 6.26, 31.4]], "relaxed_positions_A": [[-1.82, 10.9, 7.11], [-1.83, 7.26, 8.77], [-3.65, 8.78, 8.77], [3.63, 5.74, 8.77], [-1.83, 10.89, 10.73], [-3.64, 7.26, 11.8], [-3.64, 10.89, 13.7], [-1.82, 12.42, 13.7], [-1.82, 9.37, 13.7], [-3.64, 7.26, 15.58], [-1.82, 10.89, 16.72], [-1.82, 7.26, 18.6], [-3.64, 8.79, 18.6], [3.64, 5.74, 18.6], [-1.82, 10.89, 20.48], [-3.64, 7.26, 21.62], [-3.64, 10.89, 23.5], [-1.82, 12.42, 23.5], [-1.82, 9.37, 23.5], [-3.65, 7.25, 25.29], [-1.8, 10.98, 26.56], [-1.83, 7.27, 28.27], [-3.61, 8.8, 28.15], [3.69, 5.81, 28.58], [-1.83, 10.68, 30.45], [1.82, 3.63, 7.11], [-5.47, 7.26, 8.77], [-0.0, 1.52, 8.77], [-0.01, 5.74, 8.77], [1.81, 3.63, 10.73], [-7.28, 7.26, 11.8], [0.0, 3.63, 13.7], [1.82, 5.16, 13.7], [1.82, 2.1, 13.7], [0.0, 0.0, 15.58], [1.82, 3.63, 16.72], [-5.46, 7.26, 18.6], [0.0, 1.53, 18.6], [0.0, 5.74, 18.6], [1.82, 3.63, 20.48], [0.0, 0.0, 21.62], [0.0, 3.63, 23.5], [1.82, 5.16, 23.5], [1.82, 2.1, 23.5], [0.0, 14.51, 25.32], [1.85, 3.69, 26.49], [-5.45, 7.32, 28.37], [0.02, 1.57, 28.16], [0.02, 5.73, 28.37], [2.02, 3.54, 30.13], [1.82, 10.9, 7.11], [1.81, 7.26, 8.77], [-0.0, 8.78, 8.77], [-0.01, 13.0, 8.77], [1.81, 10.89, 10.73], [0.0, 7.26, 11.8], [0.0, 10.89, 13.7], [1.82, 12.42, 13.7], [1.82, 9.37, 13.7], [0.0, 7.26, 15.58], [1.82, 10.89, 16.72], [1.82, 7.26, 18.6], [0.0, 8.79, 18.6], [0.0, 13.0, 18.6], [1.82, 10.89, 20.48], [0.0, 7.26, 21.62], [0.0, 10.89, 23.5], [1.82, 12.42, 23.5], [1.82, 9.37, 23.5], [0.0, 7.26, 25.32], [1.82, 10.95, 26.55], [1.84, 7.28, 28.37], [-0.01, 8.77, 28.28], [0.02, 13.08, 28.51], [1.75, 10.59, 30.4], [-1.82, 3.63, 7.11], [5.46, 7.26, 8.77], [3.64, 8.78, 8.77], [-3.65, 5.74, 8.77], [-1.83, 3.63, 10.73], [3.64, 7.26, 11.8], [3.64, 10.89, 13.7], [-1.82, 5.16, 13.7], [-1.82, 2.1, 13.7], [3.64, 7.26, 15.58], [-1.82, 3.63, 16.72], [5.46, 7.26, 18.6], [3.64, 8.79, 18.6], [-3.64, 5.74, 18.6], [-1.82, 3.63, 20.48], [3.64, 7.26, 21.62], [3.64, 10.89, 23.5], [-1.82, 5.16, 23.5], [-1.82, 2.1, 23.5], [3.65, 7.28, 25.37], [-1.84, 3.67, 26.53], [5.49, 7.33, 28.38], [3.64, 8.81, 28.36], [-3.66, 5.77, 28.46], [-1.73, 3.41, 30.39], [1.56, 3.36, 50.51], [-1.9, 3.42, 50.5], [3.91, 10.48, 49.35], [3.03, 3.56, 49.36], [-0.17, 10.65, 49.0], [-0.17, 3.39, 49.52], [-2.24, 10.25, 48.84], [-0.24, 1.46, 48.53], [-0.1, 5.32, 48.53], [1.9, 11.05, 48.83], [3.37, 5.32, 48.5], [3.57, 8.72, 48.51], [-2.07, 3.47, 47.83], [-0.36, 12.24, 47.93], [1.73, 3.31, 47.84], [0.02, 9.06, 47.92], [1.59, 5.29, 47.38], [5.35, 8.74, 47.38], [1.57, 12.34, 47.18], [-1.91, 8.96, 47.18], [2.0, 9.0, 47.25], [1.19, 1.52, 47.17], [4.94, 5.04, 47.26], [-1.53, 5.25, 47.17], [5.35, 6.87, 46.42], [-3.73, 5.21, 46.48], [1.6, 7.16, 46.42], [-3.89, 8.83, 46.48], [1.38, 10.75, 46.02], [-1.72, 10.55, 46.02], [0.01, 4.9, 45.93], [-0.36, 1.87, 45.93], [-1.73, 7.12, 46.11], [3.52, 9.02, 45.8], [3.41, 5.01, 45.8], [-5.9, 6.92, 46.11], [-3.81, 7.02, 45.37], [3.47, 7.02, 45.23], [6.81, 7.26, 44.92], [-3.58, 10.4, 44.91], [0.14, 6.77, 44.92], [3.24, 10.9, 44.92], [-0.17, 3.39, 44.5], [-0.17, 10.65, 44.55], [-2.22, 3.28, 43.95], [-0.27, 8.6, 43.95], [-0.07, 12.7, 43.95], [1.88, 3.49, 43.95], [1.96, 6.92, 43.8], [4.99, 7.12, 43.8], [-3.92, 5.51, 43.8], [-3.7, 8.53, 43.8], [-2.04, 10.77, 43.4], [-0.29, 5.26, 43.39], [1.7, 10.53, 43.4], [-0.05, 1.52, 43.39], [1.65, 12.47, 42.56], [-1.99, 8.84, 42.56], [1.65, 5.2, 42.56], [5.29, 8.84, 42.56], [-5.38, 9.08, 42.56], [1.4, 8.59, 42.56], [-2.24, 4.96, 42.56], [-1.74, 12.71, 42.56], [-1.94, 6.9, 41.73], [3.6, 5.15, 41.73], [-5.68, 7.14, 41.73], [3.35, 8.89, 41.73], [1.34, 3.49, 41.32], [-1.68, 3.29, 41.32], [-0.06, 12.16, 41.32], [-0.28, 9.14, 41.32], [5.52, 7.13, 41.17], [-3.71, 9.07, 41.17], [-3.91, 4.97, 41.17], [1.42, 6.91, 41.17], [3.47, 7.02, 40.55], [-3.81, 7.02, 40.55], [-0.43, 7.28, 40.2], [3.73, 10.39, 40.2], [0.09, 14.02, 40.2], [3.21, 3.65, 40.2], [-0.17, 10.65, 39.85], [-0.17, 3.39, 39.85], [-2.22, 10.54, 39.24], [-0.27, 1.34, 39.23], [-0.07, 5.44, 39.23], [1.88, 10.76, 39.23], [-5.33, 6.92, 39.08], [-2.3, 7.12, 39.08], [3.36, 5.51, 39.08], [3.58, 8.53, 39.08], [-2.04, 3.51, 38.68], [-0.29, 12.52, 38.67], [1.7, 3.26, 38.68], [-0.05, 8.78, 38.67], [1.65, 5.2, 37.84], [5.29, 8.84, 37.84], [1.65, 12.47, 37.84], [-1.99, 8.84, 37.84], [1.9, 9.08, 37.84], [-5.88, 8.59, 37.84], [-2.24, 12.22, 37.84], [-1.74, 5.45, 37.84], [5.34, 6.9, 37.01], [-3.69, 5.15, 37.01], [1.6, 7.14, 37.01], [-3.94, 8.89, 37.01], [1.34, 10.75, 36.6], [-1.68, 10.55, 36.6], [-0.06, 4.9, 36.6], [-0.28, 1.88, 36.6], [-1.76, 7.13, 36.45], [3.57, 9.07, 36.45], [3.37, 4.97, 36.45], [-5.86, 6.91, 36.45], [-3.7, 7.01, 35.71], [3.41, 7.01, 35.92], [6.89, 7.23, 35.57], [-3.57, 10.36, 35.47], [-0.18, 6.69, 35.29], [3.16, 10.91, 35.49], [-0.13, 3.33, 35.04], [-0.18, 10.64, 35.18], [-2.22, 3.26, 34.27], [-0.16, 8.68, 34.61], [-0.08, 12.66, 34.55], [1.89, 3.45, 34.25], [1.92, 6.89, 34.37], [4.94, 7.05, 34.4], [-4.12, 5.42, 34.45], [-3.84, 8.62, 34.4], [-2.02, 10.72, 33.93], [-0.17, 5.04, 33.8], [1.69, 10.48, 33.91], [-0.07, 1.37, 34.04], [1.62, 12.43, 33.12], [-2.01, 8.69, 33.26], [1.81, 5.27, 33.25], [5.17, 8.64, 33.29], [-5.44, 8.86, 33.02], [1.39, 8.59, 33.22], [-2.32, 5.16, 33.24], [-1.68, 12.67, 33.16], [-1.98, 6.87, 34.05], [3.69, 5.27, 32.25], [-5.48, 7.0, 32.17], [3.29, 8.62, 32.29], [-0.11, 12.46, 31.86], [-0.21, 8.78, 31.89], [5.51, 7.31, 31.74], [-3.43, 8.67, 31.74], [-3.93, 4.93, 31.87], [1.47, 6.51, 31.59], [3.52, 6.95, 31.19], [-3.68, 6.79, 31.04], [-0.19, 7.17, 30.75], [-7.18, 7.22, 31.04], [0.52, 1.89, 31.47], [-1.74, 6.21, 31.39]], "largest_force_eV_per_A": 0.009}, "notes_on_the_results": {"warnings": ["In the slab of Sc₂O₃, the elements' potentials have shifted from the bulk's by amounts that differ by 0.33 eV, and their mean places its edges.", "Sc₂O₃'s bare levels, and so the dipole, are those of its partly filled plane, and may be far from a real surface's. So may the line-up, where the crystals hardly bond.", "The joined cell has rearranged, moving an atom of O in Sc₂O₃ by 3.2 Å, and another search could end elsewhere."]}, "run_times": ["structure search with the learned potential PET-MAD and D3 (260 atoms): 862 s on 16 vCPUs (AMD EPYC).", "r²SCAN+rVV10 potentials and edges of a bulk crystal in our DFT code, 2 runs (5 to 40 atoms): 10 to 21 s each on 16 vCPUs (Intel Xeon).", "HSE06 band edges of a bulk crystal in our DFT code (5 atoms): 13 s on 16 vCPUs (AMD EPYC).", "HSE06 band edges of a bulk crystal in our DFT code (40 atoms): 41 s on 60 vCPUs (AMD EPYC).", "r²SCAN+rVV10 relaxation of a slab in our DFT code, 5 runs (100 to 260 atoms): 107 to 1,735 s each on 16 vCPUs (AMD EPYC, Intel Xeon).", "r²SCAN+rVV10 single point of a slab in our DFT code, 5 runs (100 to 260 atoms): 54 to 519 s each on 16 vCPUs (AMD EPYC, Intel Xeon)."]}